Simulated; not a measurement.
{"formula": "La2O2(CN2)", "space_group": "P6_3/mmc", "property": "effective masses", "method": {"name": "r²SCAN without spin–orbit coupling or phonons, as the bare bands' conductivity masses, averaged over each edge's carriers at 300 K", "program": "The DFT code and BoltzTraP2 26.3.1", "known_error": "In our tests against HSE06 with spin–orbit coupling, r²SCAN's mean masses were 8% off for the electrons of 12 semiconductors and 13% off for the holes of nine, which were mostly too light."}, "notes": ["A carrier's mass is the harmonic mean over directions.", "The distance to the next band is the least at one k-point, among the states within 0.1 eV of the edge.", "Coordinates of k are in the reciprocal axes of the conventional cell.", "The remaining notes are on the crystal's structure and ground state.", "The gap in r²SCAN is typically 20 to 30% too narrow, by our tests."], "caution": "Some of these results are doubtful; see the notes after them.", "structure": {"cell": {"a": 3.997, "c": 16.827}, "sites": [["La", "4f", "1/3", "2/3", 0.0913], ["C", "2b", 0, 0, 0.25], ["O", "4f", "1/3", "2/3", 0.5517], ["N", "4e", 0, 0, 0.177]], "relaxed_in": "r²SCAN", "starting_structure": "a guess, made by putting other elements into another crystal's structure, and relaxing or resizing it with learned potentials"}, "values": {"electron_mass_mₑ": 2.0, "electron_masses_by_direction_mₑ": {"in the ab plane": 1.5, "along c": 6.5}, "electron_density_of_states_mass_mₑ": 3.9, "effective_density_of_conduction_states_at_300_K_per_cm3": 2e+20, "conduction_bottom_at": "K", "distance_to_the_next_conduction_band_eV": 0.0, "hole_mass_mₑ": 2.3, "hole_masses_by_direction_mₑ": {"in the ab plane": 23, "along c": 0.81}, "hole_density_of_states_mass_mₑ": 14, "effective_density_of_valence_states_at_300_K_per_cm3": 1.3e+21, "valence_top_at": "near k = (0.09, 0.06, 0)", "distance_to_the_next_valence_band_eV": 0.0}, "ground_state": {"method": "r²SCAN", "program": "dft", "energy_above_hull_meV_per_atom": 0, "magnetic_order": "none"}, "notes_on_the_results": {"notes": ["HSE06 puts the conduction bottom at Γ, so the electrons' masses may differ from these."]}, "run_times": {"this_property": ["r²SCAN single point with band energies, 2 runs (14 atoms, 72 k-points): 7 s (bands at 1 k-point) and 12 s (bands at 32 k-points) on 4 vCPUs (AMD EPYC).", "r²SCAN single point with band energies, 5 runs (14 atoms, 72 k-points): from 10 s (bands at 247 k-points) to 18 s (bands at 320 k-points) on 16 vCPUs (AMD EPYC), summing to 71 s.", "BoltzTraP2, band interpolation and Boltzmann transport (14 atoms, 6 bands, 698 irreducible k-points): 44 s on 4 vCPUs (Intel Xeon).", "Together these used 23 vCPU-minutes."]}}